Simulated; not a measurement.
{"series": "Zn in place of Ir at the dislocations of Ir", "what_changes": "the dislocation", "about": "These values are gathered from the members' own records, and the series may have further members that aren't given here. A pair of members is compared in the methods that have both. The methods disagree on it if two put it in opposite orders, each by more than any stated margin, and it's otherwise too close to tell if one is within that margin. Signs are counted likewise. A percentage is null where the mean size is within the margin. Agreement between methods doesn't show that they're right.", "quantities": [{"quantity": "the binding energy at the best place found, in eV (positive for attraction)", "methods_and_checks": ["Plane-wave PAW DFT, on periodic arrays of dislocations 1 to 4 nm apart. PBEsol relaxed the structures, or RPBE those of Fe, Co and Ni, and the other methods are single points. This kind of calculation narrowly missed its check against measurements. r²SCAN gave 9 of 13 bindings within a factor of 1.5 (median error 18%), while H in Al, N in Fe, O in Ta and Ag in Al were 36 to 70% too weak. Differences between like cases had 13 of 16 signs right, but a median error of 53%, where 50% was allowed. That covers only the hosts Al, Fe, Ni, Cu, Ag, Ta and W."], "members": [{"member": "1/2⟨110⟩ 60° dislocation"}, {"member": "1/2⟨110⟩ edge dislocation", "r²SCAN": 0.6}]}]}